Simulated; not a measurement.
{"formula": "Na3LiAt4", "space_group": "Cmmm", "property": "orbital make-up of the electronic states", "method": {"name": "r²SCAN+rVV10, with Löwdin's projections of the states", "program": "our DFT code", "known_error": "In our tests on 61 crystals, our DFT code and VASP agreed within 0.05 eV on a centre and 1 point on a share nine times in ten, but another choice of orbitals often changes a share by 10 to 60% of itself, and typically moves a centre by 0.1 eV, or by 0.3 for an early metal's d and 0.7 for a metal's p."}, "notes": ["Our DFT code projects the states on free atoms' orbitals, made orthogonal by Löwdin's method, and our own script averages over energy, so counts and shares are approximate.", "A shell's centre is the mean energy of the middle 80% of its filled states, over all its element's atoms, and its marks are the means around their 10% and 90% points. Its count includes its share of the bonds, so a formally empty shell has one too.", "Energies are from the valence-band top, and states are counted down to −17 eV. A shell may have gaps between its marks, so its centre is a mean and needn't be a level. Weight in a distant band can pull a mark far out, and the centre too.", "The shares of the highest filled and the lowest empty state are means over any states that are degenerate with them. Those within 0.3 eV can differ, since a flatter band nearby can outweigh that state.", "These states are calculated without spin–orbit coupling, which would split At 6p.", "The remaining notes are on the crystal's structure and ground state.", "Nearly all the compounds of At from which the hull is built are copies of like elements' compounds, so a missing competing phase is likelier than usual.", "Spin–orbit coupling, left out unless a result names it, is strong in At. In our r²SCAN tests it raised four astatides' formation energies by 0.2 eV per At atom, lowered KAtF₄'s by as much, and narrowed the astatides' gaps by up to 0.9 eV.", "The gap in r²SCAN+rVV10 is typically 20 to 30% too narrow, by our tests.", "With spin–orbit coupling a gap in r²SCAN+rVV10 is usually too narrow, so it needn't be nearer the real one than the gap without."], "caution": "Some of these results are doubtful; see the notes after them.", "structure": {"cell": {"a": 9.193, "b": 12.975, "c": 4.58}, "sites": [["Na", "2a", 0, 0, 0], ["Na", "4f", 0.25, 0.25, 0.5], ["Li", "2b", 0.5, 0, 0], ["At", "4h", 0.2612, 0, 0.5], ["At", "4i", 0, 0.256, 0]], "relaxed_in": "r²SCAN+rVV10", "starting_structure": "a guess, made by putting other elements into another crystal's structure, with its cell estimated from like compounds, by learned potentials and a fit to DFT's volumes"}, "values": {"filled_shells": {"At 6p": {"electrons_per_atom": 5.7, "centre_eV": -1.12, "lower_mark_eV": -2.2, "upper_mark_eV": -0.3}}, "shares_within_0.3_eV_of_the_valence_band_top_percent": {"At 6p": 99, "the rest": 1}, "shares_within_0.3_eV_of_the_conduction_band_bottom_percent": {"At 6p": 4, "the rest": 96}, "shares_of_the_highest_filled_state_percent": {"At 6p": 99, "the rest": 1}, "shares_of_the_lowest_empty_state_percent": {"the rest": 100}}, "ground_state": {"method": "r²SCAN+rVV10", "program": "our DFT code", "energy_above_hull_meV_per_atom": 7, "magnetic_order": "none"}, "notes_on_the_results": {"notes": ["The rest of the states lies in shells that aren't named, such as most elements' outer s, or in no orbital, as between the atoms. At the conduction-band bottom it is so large that the named shells are a poor description. Most metals' empty p shells aren't projected on, so their neighbours' counts and shares take in part of that weight."]}, "run_times": {"this_property": ["Our DFT code, r²SCAN+rVV10 single point with density of states (8 atoms, 96 k-points, 768-point k-mesh for the density of states): 27 s on 16 vCPUs (Intel Xeon)."]}}